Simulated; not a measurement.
{"series": "Adsorption of single atoms on TiN(111), with a full layer of O in the places of the next N", "what_changes": "the element", "about": "These values are gathered from the members' own records, and the series may have further members that aren't given here. A pair of members is compared in the methods that have both. The methods disagree on it if two put it in opposite orders, each by more than any stated margin, and it's otherwise too close to tell if one is within that margin. Signs are counted likewise. A percentage is null where the mean size is within the margin. Agreement between methods doesn't show that they're right.", "quantities": [{"quantity": "adsorption energy, in eV", "methods_and_checks": ["Plane-wave PAW DFT, with one adsorbate in a periodic slab's cell. A learned potential proposed the poses, r²SCAN+rVV10 relaxed the best, and the other functionals took its lowest structure, which they relaxed again on metals and left as it was elsewhere, so another form may be lower in them. Each value is for the lowest structure found in which the adsorbate stays whole, counted from the clean slab and the free adsorbate, and is negative for binding. A member that reacted in every start, or in effect in its lowest structure, is missing. Reactions weren't searched for and no barrier was calculated, so a member with no remark on a lower product may be only metastable too. Members can also differ in their cell, as each one's coverage shows, and unlike surfaces in their slab's thickness and in how fully they're ended."], "members": [{"member": "H", "note": "1.1 per nm²; H bonded to the surface's O at 0.96 Å; its class is unchecked against measurements", "r²SCAN+rVV10": -2.37, "rev-vdW-DF2": -2.49, "vdW-DF2": -2.29, "RPBE": -2.24}, {"member": "N", "note": "1.1 per nm²; N bonded to the surface's Ti at 1.97 Å, with 6 Ti–N and 1 Ti–O bonds of the slab opened, reaching below the outermost atoms; its class is unchecked against measurements", "r²SCAN+rVV10": -1.86, "rev-vdW-DF2": -2.35, "vdW-DF2": -2.99, "RPBE": -2.4}, {"member": "O", "note": "1.1 per nm²; O bonded to the surface's Ti at 1.60 Å, with 3 Ti–N bonds of the slab opened; its class is unchecked against measurements", "r²SCAN+rVV10": -5.4, "rev-vdW-DF2": -5.45, "vdW-DF2": -6.13, "RPBE": -5.44}, {"member": "F", "note": "1.1 per nm²; F bonded to the surface's Ti at 1.75 Å, with 3 Ti–N bonds of the slab opened; its class is unchecked against measurements", "r²SCAN+rVV10": -5.09, "rev-vdW-DF2": -5.13, "vdW-DF2": -5.71, "RPBE": -5.07}, {"member": "Cl", "note": "1.1 per nm²; Cl bonded to the surface's Ti at 2.19 Å, with 3 Ti–N bonds of the slab opened; its class is unchecked against measurements", "r²SCAN+rVV10": -3.53, "rev-vdW-DF2": -3.36, "vdW-DF2": -3.91, "RPBE": -3.37}], "agreement": {"margin": 0.05, "all methods": {"on_each_member's_sign": {"agree": 5, "disagree": 0}, "on_each_pair's_order": {"agree": 9, "disagree": 1}}, "rev-vdW-DF2 against r²SCAN+rVV10": {"on_each_member's_sign": {"agree": 5, "disagree": 0}, "on_each_pair's_order": {"agree": 10, "disagree": 0}, "mean_difference": -0.106, "mean_absolute_difference_as_percent_of_the_mean_size": 4.8, "mean_absolute_difference_in_changes_between_members_as_percent_of_their_mean_size": 14.3}, "vdW-DF2 against r²SCAN+rVV10": {"on_each_member's_sign": {"agree": 5, "disagree": 0}, "on_each_pair's_order": {"agree": 9, "disagree": 1}, "mean_difference": -0.556, "mean_absolute_difference_as_percent_of_the_mean_size": 16.1, "mean_absolute_difference_in_changes_between_members_as_percent_of_their_mean_size": 28.3}, "RPBE against r²SCAN+rVV10": {"on_each_member's_sign": {"agree": 5, "disagree": 0}, "on_each_pair's_order": {"agree": 9, "disagree": 1}, "mean_difference": -0.054, "mean_absolute_difference_as_percent_of_the_mean_size": 4.9, "mean_absolute_difference_in_changes_between_members_as_percent_of_their_mean_size": 16.0}}}]}